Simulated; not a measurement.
{"reaction": "PtF6 + Ga(CH3)3 → Pt(CH3)F5 + Ga(CH3)2F", "what": "Exchange of ligands in the gas: F on Pt changes places with CH3 on the Ga of Ga(CH3)3.", "about": "One reaction of two uncharged molecules in the gas. The first is a precursor for atomic layer or chemical vapour deposition, a fragment of one or the product of its earlier exchanges, and the other a co-reactant, etchant, by-product or radical that it may meet. Such reactions run where doses overlap, and are only analogues of those on a surface. The reaction was listed by rule, so the same pair may react faster in another way, and its molecules may never have been made. Each is taken as a monomer, though some, such as BH3 and many of Al's, dimerise. Formulas show which atoms are joined, and no multiple bonds.", "method": {"program": "PySCF 2.15.1, in Gaussian basis sets with density fitting. Elements beyond Kr have scalar-relativistic core potentials, and lighter ones no relativity.", "search": "The learned potential OrbMol-v2 searched each molecule's shapes, conformers and spins. It sought the path from random guesses with the bonds half made, and by drawing the free molecules together, and followed each saddle down on both sides. Isomers of one complex are taken to interconvert freely.", "structures": "The lowest few forms of each molecule and the lowest path's saddles were relaxed in ωB97X-D3(BJ), in def2-TZVP with def2-SVP on C and H. So were that path's intermediates, and the reactants' complex and the deepest one where the potential binds them by over 34 kJ/mol, in one whole spin. That functional also gave the harmonic vibrations (by finite differences), the dipoles, the Mayer bond orders and the Hirshfeld charges, whose free atoms are spherical, spin-restricted Hartree–Fock ones.", "energies": "Single points on those structures in def2-TZVPD, with no counterpoise correction. ωB97M-V is the main method, and each molecule has the spin that is lowest in it. Open shells are unrestricted, and so is a singlet saddle, pair's complex or molecule with a partly filled d shell, where ωB97X-D3(BJ) finds that lower. Those states were tested for stability only in that functional, from which the others start. The d⁰ molecules of Cr, Ru and Os were tested too, unless a doubt says otherwise, but are taken as open shells only where all four functionals prefer that by 8 kJ/mol or more, since exact exchange favours it. Other singlet molecules are restricted and untested. r²SCAN has no exact exchange, and usually puts barriers too low. Spin–orbit coupling is left out, but for the levels of free O, OH and halogen atoms, which are from separate first-order PBE0 runs in our DFT code.", "CCSD(T)": "On restricted Hartree–Fock orbitals with a frozen core, in def2-TZVPP, plus MP2's change on going to def2-QZVPP. It isn't extrapolated to a complete basis. Transition metals' outer s and p shells, and the d shells of Ga to Br and In to I, are correlated in these valence bases with no counterpoise correction, which overbinds their saddles and complexes (by up to 26 kJ/mol, or 39%, in a few tests in MP2).", "thermal_terms": "Ideal gases at 1 bar, of rigid rotors with unscaled harmonic vibrations, each in one conformer. The entropy of modes under about 100 cm⁻¹ is damped by Grimme's formula. All the methods share these terms.", "rates": "Transition-state theory from the free reactants over each saddle, with Eckart's tunnelling. That is in series with their meeting, as hard spheres 5 Å across, and with the products' parting, by detailed balance with such a meeting (or for a single product, with its falling apart at kT/h). They're forward rates, in the limit of high pressure, with any complex in a steady state. An error of 10 kJ/mol changes one eightfold at 300 °C. The shared entropies' error can be tenfold too, and isn't in the spread."}, "known_errors": ["Against measurements on small molecules, ωB97M-V missed three of our five marks. Its reaction enthalpies are off by 7 kJ/mol on average (8%) in 27 cases with no transition metal, which passed, and by 20 (24%) in 14 with one, which missed. Its 16 rates of abstraction are off threefold on average, which passed. Its 12 other rates are off twentyfold, and their changes between like cases by 106%, which missed. The worst are its only two of transition metals: Ti(NMe2)4 with NH3 is ten million times too slow, for no known reason, and Fe(CO)4 with H2, which changes spin, 20,000 times too fast. Its 20 activation energies are off by 7 kJ/mol (42%), which missed. In that order CCSD(T), which lacks that Ti case, is off by 6%, 16%, elevenfold, eightfold and 21%. Four more cases have no calculated rate. Nearly all the rates are of silanes and germanes, and none is of Mo, W, Ru, Rh or Ir, nor of an exchange between centres, a silylation, an addition to an oxo or a transfer of O.", "In 47 random cases with a rate, most of them small, a separate search from other random starts gave one over ten times higher in 1 (2%), by 300,000 times, and over ten times lower in 2.", "DFT refines only the potential's lowest saddle for a stage, unless that fails. "], "caution": "Some of these results are doubtful; see the notes after them.", "molecules": {"PtF6": {"spin": "triplet", "other_spins_over_it_kJ_mol": {"singlet, as one determinant that mixes spins (⟨S²⟩ is 1.00 in ωB97M-V), so the pure spin's gap can be twice this": {"ωB97M-V": 18.5, "PW6B95-D3(BJ)": 15.6, "PBE0-D3(BJ)": 16.4, "r²SCAN-D4": 15.9}}, "reacting_bonds": ["Pt–F 1.82 Å, order 0.93"], "charges_e": ["Pt +1.05"], "dipole_D": 0.0, "symmetry_number": 24}, "Ga(CH3)3": {"spin": "singlet", "reacting_bonds": ["Ga–C 1.97 Å, order 1.03"], "charges_e": ["Ga +0.52"], "dipole_D": 0.0, "symmetry_number": 6}, "Pt(CH3)F5": {"spin": "triplet", "reacting_bonds": ["Pt–C 2.07 Å, order 0.87"], "charges_e": ["Pt +0.90"], "dipole_D": 4.51, "symmetry_number": 1}, "Ga(CH3)2F": {"spin": "singlet", "reacting_bonds": ["Ga–F 1.78 Å, order 0.93"], "charges_e": ["Ga +0.59"], "dipole_D": 2.86, "symmetry_number": 2}}, "reaction_enthalpy_at_298_K_kJ_mol": {"ωB97M-V": -244.2, "PW6B95-D3(BJ)": -238.4, "PBE0-D3(BJ)": -225.0, "r²SCAN-D4": -205.1, "CCSD(T)": -231.3, "range": "39.1 kJ/mol, 17% of their mean size", "signs": "agree"}, "of_which_zero_point_kJ_mol": 0.6, "reaction_entropy_at_298_K_J_mol_K": 45.4, "ωB97M-V_reaction_free_energy_at_1_bar_kJ_mol": {"100 °C": -261.0, "200 °C": -265.4, "300 °C": -269.7, "400 °C": -274.0}, "paths": [{"whole_spin": "triplet", "tries": 240, "path": "The lowest found. A lower one may exist.", "another_search": "Those tries were in two searches, of which the other found no path.", "stages": [{"saddle_between": "the reactants' complex and the products' complex, by descents in DFT", "imaginary_mode_cm-1": "97i", "enthalpy_over_the_free_reactants_at_298_K_kJ_mol": {"ωB97M-V": -293.8, "PW6B95-D3(BJ)": -260.0, "PBE0-D3(BJ)": -227.9, "r²SCAN-D4": -178.0, "range": "115.8 kJ/mol, 48% of their mean size", "signs": "agree"}, "of_which_zero_point_kJ_mol": -13.0, "entropy_at_298_K_J_mol_K": -107.6, "parting": ["Pt–F 3.36 Å, order 0.00", "Ga–C 2.94 Å, order 0.19"], "forming": ["Pt–C 3.25 Å, order 0.09", "Ga–F 1.75 Å, order 0.99"], "other_bonds_between_the_two": ["F–Ga 1.87 Å, order 0.60"], "charge_on_the_first_reactants_atoms_e": -0.76, "spin_on_them": 0.12, "structure_Å": "Pt 0.00 0.00 0.00; F 1.10 -0.49 -1.51; F 1.37 1.47 0.40; F 1.04 -1.08 1.09; F -1.11 0.60 1.44; F 0.71 2.25 -2.39; F -1.29 -1.26 -0.46; Ga 1.70 2.66 -1.01; C 2.47 4.34 -0.41; H 2.98 4.85 -1.25; H 3.20 4.14 0.39; H 1.67 4.98 -0.03; C -1.13 3.03 -0.33; H -1.08 2.91 0.76; H -0.85 3.97 -0.81; H -1.74 2.33 -0.91; C 3.54 1.44 -1.72; H 2.87 0.57 -1.79; H 3.80 1.99 -2.63; H 4.22 1.53 -0.86"}], "lowest_complexes_found": [{"what": "the reactants' complex", "enthalpy_over_the_free_reactants_at_298_K_kJ_mol": {"ωB97M-V": -332.2, "PW6B95-D3(BJ)": -307.5, "PBE0-D3(BJ)": -289.7, "r²SCAN-D4": -264.7, "range": "67.5 kJ/mol, 23% of their mean size", "signs": "agree"}, "entropy_at_298_K_J_mol_K": -133.3, "parting": ["Pt–F 1.99 Å, order 0.46", "Ga–C 1.94 Å, order 1.15"], "forming": ["Pt–C 4.08 Å, order 0.00", "Ga–F 2.02 Å, order 0.39"], "other_bonds_between_the_two": ["F–Ga 2.19 Å, order 0.24"], "charge_on_the_first_reactants_atoms_e": -0.37, "spin_on_them": 1.01}]}], "rates": {"°C": [100, 200, 300, 400], "log10_rate_constant_cm3_per_molecule_and_s": {"ωB97M-V": [-9.6, -9.6, -9.5, -9.5], "PW6B95-D3(BJ)": [-9.6, -9.6, -9.5, -9.5], "PBE0-D3(BJ)": [-9.6, -9.6, -9.5, -9.5], "r²SCAN-D4": [-9.6, -9.6, -9.5, -9.5], "range": [0.0, 0.0, 0.0, 0.0]}, "ωB97M-V_log10_chance_per_collision": [0.0, 0.0, 0.0, 0.0], "ωB97M-V_limited_at_300_°C_by": "the reactants' meeting, so this is only a ceiling, and the need to line up can make the real rate far lower", "ωB97M-V_tunnelling_factor_at_the_highest_saddle": [1.0, 1.0, 1.0, 1.0]}, "doubts": ["An open 5d shell has strong spin–orbit coupling, which is left out, and can move these energies by tens of kJ/mol.", "Some of these results are doubtful; see the notes after them."], "notes_on_the_results": {"caution": ["No singlet minimum was found for Pt(CH3)F5. In ωB97X-D3(BJ) every such start rearranged, the best to a form at least 184 kJ/mol lower, in which a new C–F bond has formed and a ligand has left the Pt. So the values below are for a high-lying triplet, and not for what the pair would really form."], "doubts": ["CCSD(T) is unsure for Pt(CH3)F5, whose T1 diagnostic is 0.070.", "In ωB97X-D3(BJ) Pt(CH3)F5 has a singlet form at least 184 kJ/mol lower, in which a new C–F bond has formed and a ligand has left the Pt, so it may not last.", "Only one of the two searches found the lowest saddle, and it found no other near it. So this pair's saddles are easily missed, and a far lower one may exist.", "Its highest saddle lies below the free reactants in electronic energy, where transition-state theory overstates the rate. No barrier was sought on the way into the complex before it."]}, "run_times": ["search over shapes, conformers and spins, with the learned potential OrbMol-v2, 4 runs (7 to 13 atoms): 19 to 55 s each on 4 vCPUs (AMD EPYC, Intel Xeon).", "ωB97X-D3(BJ) relaxations and vibrations, and single points in four functionals, in PySCF (7 atoms): 4,288 s on 16 vCPUs (AMD EPYC).", "ωB97X-D3(BJ) relaxations and vibrations, and single points in four functionals, in PySCF, 2 runs (10 to 13 atoms): 203 to 341 s each on 4 vCPUs (AMD EPYC, Intel Xeon).", "ωB97X-D3(BJ) relaxations and vibrations, and single points in four functionals, in PySCF (10 atoms): 2,909 s on 8 vCPUs (Intel Xeon).", "search for a reaction's path, with the learned potential OrbMol-v2, 2 runs (20 atoms): 531 to 1,533 s each on 16 vCPUs (AMD EPYC, Intel Xeon).", "ωB97X-D3(BJ) relaxation of a complex, in PySCF, 2 runs (20 atoms): 3,284 to 4,907 s each on 16 vCPUs (AMD EPYC).", "ωB97X-D3(BJ) relaxation of a complex, its vibrations, and single points in four functionals, in PySCF, 2 runs (20 atoms): 6,454 to 6,822 s each on 16 vCPUs (AMD EPYC, Intel Xeon).", "ωB97X-D3(BJ) saddle search and vibrations, and single points in four functionals, in PySCF (20 atoms): 9,104 s on 16 vCPUs (AMD EPYC).", "CCSD(T) in a triple-zeta basis, and MP2 in that and a quadruple-zeta one, in PySCF (7 atoms): 3,444 s on 16 vCPUs (AMD EPYC).", "CCSD(T) in a triple-zeta basis, and MP2 in that and a quadruple-zeta one, in PySCF, 2 runs (10 to 13 atoms): 202 to 567 s each on 8 vCPUs (AMD EPYC, Intel Xeon).", "CCSD(T) in a triple-zeta basis, and MP2 in that and a quadruple-zeta one, in PySCF (10 atoms): 12,559 s on 32 vCPUs (AMD EPYC)."]}